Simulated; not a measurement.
{"capacitor": "A film of polar (Pca2₁) Hf₀.₅Zr₀.₅O₂ (001), 8 cation planes thick, at the polar bulk's lattice, between Mo(110) electrodes, polarised upwards, with one O moved from the film's outermost layer into the electrode at the bottom face", "model": "It's a periodic stack at 0 K, which starts as one domain with abrupt, coherent interfaces, though the search may move their outermost anions. One slab of the electrode joins the film's top to the next image's bottom, which shorts the capacitor. The cell's area is 79.2 Å², each plane has 6 of the film's cations, and the electrodes are strained onto it. The alloy is one ordered arrangement, with the same composition in every layer, so its gap can differ from a random alloy's. Unless a change is named, the film starts stoichiometric, with each face ending in half of a plane of O, one for each outermost cation. Polarisation is counted from the cubic fluorite's, with every O kept between its two planes of cations.", "method": "Plane-wave PAW DFT in VASP 6.6.1 at 520 eV, with 2 irreducible k-points, Gaussian smearing of 0.15 eV and no spin. For each face the learned potential PET-MAD proposed structures, from a basin-hopping search of the registry and the outermost atoms' places, at one orientation of the electrode. Where it found several low ones, they were ranked by three DFT steps each, in a film of 6 cation planes whose middle was held as in the bulk. The whole stack's atoms and its third cell vector were then relaxed in r²SCAN+rVV10, with PET-MAD proposing the steps. Every other method is a single point on that structure. In that relaxed stack PET-MAD tried 18 anions to take and 24 places for the atom. After three DFT steps its best starts had 0.00 eV, -0.07 eV (where the defect left its sort of site), 0.26 eV and 0.35 eV over the one that was relaxed in r²SCAN+rVV10, as a neutral cell. The defect repeats every 79 Å² (1.3×10¹⁴ cm⁻²), with its nearest image 5.2 Å away. A defect can trade electrons with the electrodes, and a charged one is then a sheet of charge, which can cost more than a dilute one would. No atom enters or leaves the cell. Where atoms took each other's sites, the defect is given where it ended. The emptied site is carried with the cation planes beside it. The bands' shifts are those of the electrostatic potential at the cations. A barrier is the distance from the Fermi level to the film's band edge, extrapolated to its outermost cations along the straight line of the electrostatic potential at its middle's atoms, whose slope is the field. In a polar (001) fluorite that line is fitted with a tail from each face, which falls to 31% a plane, so its field is the one that the middle would have without the faces' distortions. r²SCAN+rVV10's edges are those of a crystal that repeats the film's middle, on a Γ-centred mesh and without spin–orbit coupling. A layer's offset is null where it lacks a fifth or more of the bulk's anions. The outermost layer has the O on both sides of the outermost cations.", "known_errors": "Against measurements of which electrode takes more oxygen from Hf₀.₅Zr₀.₅O₂, three of four pairs are in the right order, which just misses our mark. TiN rightly comes before RuO₂, Mo and Pt, but W wrongly comes after Pt, by 0.3 eV (9%). Faces of nearly the same energy can have very different barriers, and the search can miss a lower one. Between HfO₂, Hf₀.₅Zr₀.₅O₂ and ZrO₂ on one electrode, beyond the usual shift between those films, 30% of the barriers differed by over 0.25 eV (14% of their mean), and the worst by 2.5 eV, which can reverse the change on switching. So such a difference may come from the face that was found, and not from the film or electrode.", "numerical_checks": "The relaxation took 8 DFT points, and left a largest force of 0.053 eV/Å. A single point with spin ended with no moment over 0.05 µB.", "the_film's_bulk": {"lattice": "stress-free", "atoms_in_its_cell": 12, "that_cell's_r²SCAN+rVV10_edges_A": [5.245, 5.035, 5.057], "angles_deg": [90.0, 90.0, 90.0], "gaps_eV": {"r²SCAN+rVV10": 4.59, "PBEsol": 4.03, "LDA": 3.97, "RPBE": 4.14, "TASK": 5.33, "HSE06": 5.75}, "the_polar_phase's_r²SCAN+rVV10_polarisation_across_the_film_uC_per_cm2": 54.7, "its_PBEsol_optical_permittivity": 5.22}, "the_electrodes": {"crystal": "bcc Mo", "face": "Mo(110)", "r²SCAN+rVV10_bulk_a_b_c_A": [3.14, 3.14, 3.14], "principal_strains_to_fit_the_film_percent": [2.6, 0.7], "atomic_planes": 5, "atoms_in_its_first_plane": {"Mo": 11}}, "energy_to_make_it_eV": {"r²SCAN+rVV10": 2.55, "PBEsol": 2.25, "LDA": 2.09, "RPBE": 2.55, "the_methods_agree_in_sign": "yes", "PBEsol_on_a_finer_k-mesh": 2.24}, "without_the_defect": {"outcome": "It stays polar, with 98% of the bulk's polarisation across its middle.", "r²SCAN+rVV10_barriers_at_the_bottom_and_top_eV": {"for_electrons": [1.57, 1.49], "for_holes": [3.03, 3.11]}, "r²SCAN+rVV10_upward_field_MV_per_cm": -0.4}, "r²SCAN+rVV10_surroundings": {"the_emptied_site": {"height_above_the_bottom_cation_plane_A": -1.13, "its_nearest_atoms_before_A": "Mo 2.07; Hf 2.16; Zr 2.22; Mo 2.25; O 2.56; O 2.64; O 2.66; O 2.89", "and_after_A": "Mo 1.96; Hf 2.19; Zr 2.27; Mo 2.33; O 2.45; O 2.54; O 2.67; Mo 2.82"}, "the_moved_or_added_atom": {"height_above_the_bottom_cation_plane_A": -3.55, "its_nearest_atoms_A": "Mo 2.00; Mo 2.02; Mo 2.04; Mo 2.18; Mo 2.48; Mo 2.62; O 2.65", "Bader_charge_e": -1.13, "depth_past_the_electrode's_first_plane_of_metal_A": 0.8}, "electrons_that_the_electrode's_own_atoms_gain_at_the_bottom_and_top_by_Bader": [-0.25, -0.01], "cation_planes_from_the_bottom": {"height_A": [0.0, 2.5, 5.03, 7.56, 10.09, 12.61, 15.13, 17.62], "cations'_offset_above_their_layer's_anions_A": [null, 0.27, 0.29, 0.29, 0.29, 0.29, 0.29, null], "that_offset_in_the_bulk_A": [0.29, 0.29, 0.29, 0.29, 0.29, 0.29, 0.29, 0.29], "states_at_the_Fermi_level_per_eV_and_cation": [0.1, 0.006, 0.00034, 3e-05, 5.2e-05, 0.00066, 0.0081, 0.15], "cations'_mean_Bader_charge_e": [2.39, 2.67, 2.67, 2.67, 2.67, 2.67, 2.66, 2.27], "that_offset_without_the_defect_A": [null, 0.27, 0.28, 0.28, 0.29, 0.29, 0.28, null], "the_defect's_shift_of_the_bands_against_the_Fermi_level_eV": [0.04, -0.04, -0.04, -0.03, -0.02, -0.01, 0.0, 0.0]}}, "r²SCAN+rVV10_structure": {"formula": "O96Hf24Zr24Mo55", "cell_A": [[5.245, 0.0, 0.0], [0.005, 15.105, 0.0], [1.565, 2.513, 31.668]], "only_these_atoms_are_printed": "those within 4.5 Å of the defect", "the_emptied_site_x_y_z_A": [0.69, 8.31, -1.13], "atoms_x_y_z_A": "Mo 4.84 5.12 -7.19; Mo 2.45 3.71 -7.14; Mo 0.04 2.33 -7.13; Mo 1.03 4.53 -5.10; Mo 3.37 5.81 -4.99; Mo 3.82 3.03 -4.98; Mo 2.93 8.53 -4.97; Mo 0.54 7.19 -4.95; Mo 4.28 0.28 -4.92; Mo 0.05 9.87 -4.92; Mo 1.46 1.67 -4.87; O 0.76 3.26 -3.55; Mo 0.58 14.62 -2.90; Mo 1.94 6.48 -2.88; Mo 3.92 10.59 -2.83; Mo 4.74 5.26 -2.82; Mo 2.60 3.52 -2.79; Mo 0.94 11.89 -2.73; Mo 4.33 7.73 -2.71; Mo 1.56 9.13 -2.68; Mo 2.95 0.69 -2.55; Mo 4.92 1.88 -2.51; O 1.26 4.97 -1.59; O 4.05 3.80 -1.33; O 3.43 9.18 -1.32; Zr 2.56 7.60 -0.04; Hf 5.11 10.01 -0.04; Zr 2.66 2.48 0.04; Hf 5.20 4.97 0.06; O 3.44 11.01 0.69; O 3.48 5.94 0.70; O 0.87 6.61 0.75; O 0.80 11.58 0.80; O 1.45 9.02 1.08; O 4.11 8.57 1.15; Hf 0.23 7.63 2.47"}, "run_times": ["r²SCAN+rVV10 relaxation of the film's bulk crystal in VASP (12 atoms): 974 s on 32 vCPUs (AMD EPYC).", "r²SCAN+rVV10, PBEsol, LDA, RPBE, TASK band edges of the film's bulk crystal in VASP (12 atoms): 110 s on 32 vCPUs (AMD EPYC).", "HSE06 band edges of the film's bulk crystal in VASP (12 atoms): 2,856 s on 32 vCPUs (AMD EPYC).", "r²SCAN+rVV10 Berry phases and PBEsol optical permittivity of the film's bulk crystal in VASP (12 atoms): 1,084 s on 32 vCPUs (AMD EPYC).", "r²SCAN+rVV10 relaxation of an electrode's bulk crystal in VASP (2 atoms): 164 s on 16 vCPUs (AMD EPYC).", "search for an interface's structure with the learned potential PET-MAD, 2 runs (127 atoms): 973 to 1,125 s each on 32 vCPUs (AMD EPYC).", "first relaxation of a capacitor with the learned potential PET-MAD, 8 runs (163 to 199 atoms): 22 to 30 s each on 8 vCPUs (AMD EPYC).", "r²SCAN+rVV10 relaxation of a capacitor in VASP, with steps from PET-MAD, 13 runs (163 to 199 atoms): 1,521 to 5,478 s each on 32 vCPUs (AMD EPYC, Intel Xeon).", "search for a defect's site with the learned potential PET-MAD, 3 runs (199 atoms): 321 to 374 s each on 32 vCPUs (AMD EPYC).", "r²SCAN+rVV10 single point of a capacitor in VASP, with Bader charges by critic2, 2 runs (199 atoms): 1,564 to 2,092 s each on 32 vCPUs (AMD EPYC, Intel Xeon).", "PBEsol, LDA, RPBE single points of a capacitor in VASP, 2 runs (199 atoms): 1,223 to 2,089 s each on 32 vCPUs (AMD EPYC, Intel Xeon).", "PBEsol single point of a capacitor in VASP, 2 runs (199 atoms): 1,173 to 1,332 s each on 32 vCPUs (AMD EPYC).", "r²SCAN+rVV10 single point of a capacitor with spin in VASP, 2 runs (199 atoms): 3,940 to 4,545 s each on 32 vCPUs (AMD EPYC).", "TASK single point of a capacitor in VASP (199 atoms): 3,344 s on 32 vCPUs (AMD EPYC).", "r²SCAN+rVV10 band edges and Berry phase of a crystal that repeats the film's middle in VASP (12 atoms): 83 s on 32 vCPUs (AMD EPYC)."]}